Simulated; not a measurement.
{"series": "Adsorption of NHx on bare hexagonal La₂O₃(0001)", "what_changes": "the number of H", "about": "These values are gathered from the members' own records, and the series may have further members that aren't given here. A pair of members is compared in the methods that have both. The methods disagree on it if two put it in opposite orders, each by more than any stated margin, and it's otherwise too close to tell if one is within that margin. Signs are counted likewise. A percentage is null where the mean size is within the margin. Agreement between methods doesn't show that they're right.", "quantities": [{"quantity": "adsorption energy, in eV", "methods_and_checks": ["Plane-wave PAW DFT, with one adsorbate in a periodic slab's cell. A learned potential proposed the poses, r²SCAN+rVV10 relaxed the best, and the other functionals took its lowest structure, which they relaxed again on metals and left as it was elsewhere, so another form may be lower in them. Each value is for the lowest structure found in which the adsorbate stays whole, counted from the clean slab and the free adsorbate, and is negative for binding. A member that reacted in every start, or in effect in its lowest structure, is missing. Reactions weren't searched for and no barrier was calculated, so a member with no remark on a lower product may be only metastable too. Members can also differ in their cell, as each one's coverage shows, and unlike surfaces in their slab's thickness and in how fully they're ended."], "members": [{"member": "N", "note": "0.8 per nm²; N bonded to the surface's La at 2.43 Å, with 1 La–O bond of the slab opened; its class is unchecked against measurements", "r²SCAN+rVV10": -1.98, "rev-vdW-DF2": -2.31, "RPBE-D3": -2.06, "HSE06-D3": -2.08, "ωB97M-V": -1.85}, {"member": "NH2", "note": "0.8 per nm²; N bonded to the surface's La at 2.62 Å; its class is unchecked against measurements", "r²SCAN+rVV10": -0.67, "rev-vdW-DF2": -0.73, "RPBE-D3": -0.62, "HSE06-D3": -0.63, "ωB97M-V": -0.56}, {"member": "NH3", "note": "0.8 per nm²; N bonded to the surface's La at 2.71 Å", "r²SCAN+rVV10": -0.68, "rev-vdW-DF2": -0.62, "RPBE-D3": -0.56, "HSE06-D3": -0.7, "ωB97M-V": -0.69}], "agreement": {"margin": 0.05, "all methods": {"on_each_member's_sign": {"agree": 3, "disagree": 0}, "on_each_pair's_order": {"agree": 2, "disagree": 1}}, "rev-vdW-DF2 against r²SCAN+rVV10": {"on_each_member's_sign": {"agree": 3, "disagree": 0}, "on_each_pair's_order": {"agree": 2, "disagree": 0, "too_close_to_tell": 1}, "mean_difference": -0.11, "mean_absolute_difference_as_percent_of_the_mean_size": 13.5, "mean_absolute_difference_in_changes_between_members_as_percent_of_their_mean_size": 29.8}, "RPBE-D3 against r²SCAN+rVV10": {"on_each_member's_sign": {"agree": 3, "disagree": 0}, "on_each_pair's_order": {"agree": 2, "disagree": 0, "too_close_to_tell": 1}, "mean_difference": 0.03, "mean_absolute_difference_as_percent_of_the_mean_size": 7.5, "mean_absolute_difference_in_changes_between_members_as_percent_of_their_mean_size": 15.3}, "HSE06-D3 against r²SCAN+rVV10": {"on_each_member's_sign": {"agree": 3, "disagree": 0}, "on_each_pair's_order": {"agree": 2, "disagree": 0, "too_close_to_tell": 1}, "mean_difference": -0.0267, "mean_absolute_difference_as_percent_of_the_mean_size": 4.8, "mean_absolute_difference_in_changes_between_members_as_percent_of_their_mean_size": 10.7}, "ωB97M-V against r²SCAN+rVV10": {"on_each_member's_sign": {"agree": 3, "disagree": 0}, "on_each_pair's_order": {"agree": 2, "disagree": 0, "too_close_to_tell": 1}, "mean_difference": 0.0767, "mean_absolute_difference_as_percent_of_the_mean_size": 7.5, "mean_absolute_difference_in_changes_between_members_as_percent_of_their_mean_size": 10.7}}}]}